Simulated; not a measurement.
{"formula": "Cu10Si3", "space_group": "P6_3/m", "property": "Bader charges", "method": {"name": "r²SCAN, with Bader's analysis of the density", "program": "our DFT code", "known_error": "In our tests on over 100 crystals, our DFT code's and VASP's mean charges of an element differed by 0.01 e in the median, and by about 0.3 e at most, in perchlorates, where our DFT code's match a calculation with all the electrons."}, "notes": ["Sites are numbered by element in the order of the structure's list, and are given only where an element's atoms differ by 0.05 e or more.", "A Bader charge is not an oxidation state: in a salt it's usually smaller, and in an alloy it also counts how the atoms share the space.", "Our own script averages the atoms' charges, and gives any maximum of the density on a bond between two like atoms of a non-metal or metalloid to those atoms.", "Electrons between the atoms, as in an electride, count as an atom's unless the density has a maximum there."], "caution": "The crystal's structure or ground state is in some doubt; see the notes after the results.", "structure": {"cell": {"a": 6.987, "c": 7.306}, "sites": [["Cu", "2b", 0, 0, 0], ["Cu", "2c", "1/3", "2/3", 0.25], ["Cu", "4f", "1/3", "2/3", 0.5895], ["Cu", "12i", 0.0247, 0.3472, 0.0821], ["Si", "6h", 0.3266, 0.3113, 0.25]], "relaxed_in": "r²SCAN", "starting_structure": "a guess, made by putting other elements into another crystal's structure, and relaxing or resizing it with learned potentials"}, "values": {"mean_charges_e": {"Cu": -0.01, "Si": 0.04}, "charges_of_unlike_sites_e": {"Cu1": 0.09, "Cu2": -0.1, "Cu3": -0.01, "Cu4": -0.01}, "mean_basin_volumes_Å3": {"Cu": 11.2, "Si": 14.1}}, "ground_state": {"method": "r²SCAN", "program": "our DFT code", "energy_above_hull_meV_per_atom": 81, "magnetic_order": "none"}, "notes_on_the_results": {"notes": ["The remaining notes are on the crystal's structure and ground state.", "Another structure of this formula, one built by analogy with a form of Cu₁₀Sn₃, in space group P6_3, lies 50 meV per atom below the crystal."]}, "run_times": {"this_property": ["Our DFT code, r²SCAN single point with Bader charges (26 atoms, 7×7×7 k-mesh): 33 s on 16 vCPUs (AMD EPYC)."]}}